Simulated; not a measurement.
{"film": "amorphous InGaZnO₄", "defect": "one added O", "method": "Plane-wave PAW DFT in our DFT code, at the one k-point (¼, ¼, ¼) and at the film's own fixed lattice. r²SCAN found the structures, with the middle of a smooth cutoff at 330 eV in the searches and then at 540 eV. HSE06, DD-PBE0 and HISS are single points at those structures, at 510 eV. DD-PBE0 has 1/ε∞ = 0.276 of exact exchange, by the film's calculated ε∞, and HISS is a double range-separated hybrid. An even number of electrons was relaxed without spin, and then tested for a lower magnetic state in r²SCAN, but in the hybrids only at a peroxide's saddles with a narrow gap. \"HSE06, relaxed\" is no single point, but has each structure converged again in HSE06. At each charge DFT relaxed starting structures about the site. Where a first round of those gave a form of the wanted sort, with an even number of electrons, a learned potential proposed more. The lowest form of that sort was taken, which needn't be the lowest in the cell. Where hops were searched, it then settled, step by step, into any lower minimum that it reaches with its charge kept, either over less than 0.2 eV or, if that minimum is no hop away, by a way no higher than its lowest hop. The film wasn't annealed about it. At −2 the added O is an oxide ion like the rest, and is taken to be the one that is left over when all O are matched to the perfect film's sites by the least movement. At 0 two O are bonded, as a peroxide. The first starts lay within about 3.5 Å of the chosen O, and were followed wherever they relaxed to. The charge −1, which has one hole within 4.2 Å of the added O, was searched from their forms. A single hole counts as trapped if two atoms have at least 0.45 of its spin in r²SCAN, by Hirshfeld's moments. r²SCAN tends to spread a hole, and to distort the film too little about it. It may find none where a hybrid would, and the hybrids' single points may bind one too weakly. That, or a missed form, would make the correlation energy U too low. So a hole was also relaxed in HSE06 directly, with the metals pushed back from one O near the defect, and the spin set there. It began from r²SCAN's lowest minimum, or from the form with no hole, and r²SCAN's starts may include its result. In \"HSE06, relaxed\", levels and comparisons between sites take the lower of the two forms, unless that hole went over 4.2 Å away. Where it's over 0.1 eV the lower, those comparisons leave out the other methods' values that involve this charge, as a film's means always do. They leave out those values in every method where HSE06's hole didn't stay at the defect, and r²SCAN's lies over 0.2 eV above one that spread or went elsewhere. A hop moves the defect by over 1.5 Å, or changes which anions are bonded to each other. It keeps its charge all the way, and in r²SCAN has a barrier back of at least 0.15 eV. Ways on which the charge leaves for a band weren't aimed at, and don't count. An oxide ion often moves by pushing on the next, so any O within 3 Å of it may make that move. But where the spare's own place moves no more than 1.5 Å, it's called a rearrangement, and isn't ranked among the ion's hops. A peroxide's paths were searched without spin, so a lower one on which its two holes part would be missed. A hop's barrier is r²SCAN's highest saddle over the start, with no zero-point energy or correction for images. Where it has several, those within 0.1 eV of that one were tested too, and some lower ones, as where its prefactor is large. So was every saddle at which a peroxide's bond is over 1.6 Å long, or shared with a third O, as the hybrids raise those. Its rate adds the waiting time over any of them that lengthens the wait by a quarter or more in some method. An untested one may still be the slowest. A rate is along that one way, and counts no time in any minimum but the start. A hop's end may fall further. A single hop may be undone, so these aren't the activation energies of diffusion. Rates are from harmonic transition-state theory with quantum modes and no thermal expansion, times Skodje and Truhlar's tunnelling factor for a parabolic barrier. A prefactor is one saddle's rate divided by exp(−barrier/kT), so it includes the zero-point energy, which the barrier leaves out. Every method's rate has r²SCAN's prefactor, in which any other mode within 15 cm⁻¹ of zero counts as 15. A hop is a site's lowest of its sort in r²SCAN, even where the defect would sooner ionise. A site has no value where none of that sort was converged, and may have none where its search suggests a lower one, so those that have one needn't be typical. Nor has it one in a method in which the hop is shallow, with a filled level at its start or a counted saddle over the conduction edge or within 0.3 eV of it. Of a site's hops that end with the same sort of bonds among anions, only the lowest counts, and none does where a lower way was left unjoined. Two sites that lead to one form and hop count once. Each quantity is over the sites that have it in all the methods shown, if there are at least four, and a method that lacks over a fifth of its sites isn't shown. Any groups are by the metals about the defect's anion at the start.", "film's_making": "The film is modelled by 8 cubic, periodic and stoichiometric cells of 168 atoms, with no surface and no hydrogen of their own. A learned potential cooled each from a melt, at 10 K/ps from 1,900 to 700 K, at no pressure. r²SCAN relaxed the cells to zero pressure, though a cube keeps a shear stress of about 1 GPa, and aged them: it put a vacancy (neutral, and +2) or a proton at each O, or a hydride beside each metal atom, relaxed, undid that and relaxed again, and kept any form that was over 0.04 eV lower with no O–O or metal–metal bond. A wider search can still find lower ones. A sputtered or ALD film isn't made so, and its structure may differ.", "known_errors": {"hops": "At 14 sites of seven such defects in two compositions, r²SCAN's search was repeated with about twice the starts and paths. Two, of F and Cl in an O's place, found lower starts and hadn't ended. Of the others' 14 lowest barriers, eight stayed within 0.05 eV, and six fell, by 3 to 23%, so a lower hop is often missed. Converged again in cells four times as large, in r²SCAN at the lower cutoff, 13 barriers moved by 0.06 eV (root mean square; 4% of their mean), and one of them by about 20%. Another, which moves 26 atoms, didn't converge there. At the same structures, 94 r²SCAN barriers, none of them O₂'s, differed in VASP by 0.05 eV (root mean square; 4% of their mean), and the oxide ion's by 9%. Against the RPA at the same structures, 131 barriers of F, Cl, N₂ and the oxide ion differed by 8% in r²SCAN, 4% in HSE06, 5% in DD-PBE0 and 14% in HISS (root mean squares, over their mean of 1.3 eV). But 31 of a peroxide were on average 5% under the RPA's in r²SCAN, and 28% over it in HSE06, 33% in DD-PBE0 and 55% in HISS. These defects' prefactors weren't tested, and nor was the harmonic approximation."}, "lab_check": {"hops": "We know of no measured barrier or rate that is surely this defect's, so these values are unchecked."}, "density_g/cm³": 5.84, "sites": "32 in 8 cells, each an O that was chosen at random, apart from its cell's others", "of_which_are_in_a_lower_form_of_their_cell,_to_which_the_defect_led,_and_needn't_be_typical": 4, "sites_at_which_a_hop_was_found,_by_charge": {"−2": 32, "0": 32}, "the barrier of the lowest hop found at charge −2 (the spare oxide ion moves on), in eV": {"sites": 25, "mean": {"r²SCAN": 0.83, "HSE06": 0.87, "DD-PBE0": 0.89, "HISS": 0.96, "HSE06, relaxed": 0.87}, "standard_deviation": {"r²SCAN": 0.26, "HSE06": 0.29, "DD-PBE0": 0.3, "HISS": 0.36, "HSE06, relaxed": 0.28}, "least": {"r²SCAN": 0.43, "HSE06": 0.42, "DD-PBE0": 0.41, "HISS": 0.38, "HSE06, relaxed": 0.42}, "most": {"HISS": 2.0}, "HSE06's_mean_by_the_metals": {"GaZn2": "0.84 at 3 sites", "InGaZn2": "0.71 at 3 sites"}, "note": "At 4 of them, in some method and with electrons at the conduction edge, the defect may sooner change its charge."}, "log10 of the rate per second of the lowest hop found at charge −2 (the spare oxide ion moves on), at 100 °C": {"sites": 25, "mean": {"r²SCAN": 2.1, "HSE06": 1.6, "DD-PBE0": 1.3, "HISS": 0.3, "HSE06, relaxed": 1.6}, "standard_deviation": {"r²SCAN": 3.6, "HSE06": 3.8, "DD-PBE0": 4.0, "HISS": 4.8, "HSE06, relaxed": 3.8}}, "log10 of the rate per second of the lowest hop found at charge −2 (the spare oxide ion moves on), at 250 °C": {"sites": 25, "mean": {"r²SCAN": 5.3, "HSE06": 4.9, "DD-PBE0": 4.8, "HISS": 4.0, "HSE06, relaxed": 4.9}, "standard_deviation": {"r²SCAN": 2.6, "HSE06": 2.8, "DD-PBE0": 2.9, "HISS": 3.5, "HSE06, relaxed": 2.8}}, "log10 of the rate per second of the lowest hop found at charge −2 (the spare oxide ion moves on), at 400 °C": {"sites": 25, "mean": {"r²SCAN": 7.1, "HSE06": 6.8, "DD-PBE0": 6.6, "HISS": 6.1, "HSE06, relaxed": 6.8}, "standard_deviation": {"r²SCAN": 2.0, "HSE06": 2.2, "DD-PBE0": 2.2, "HISS": 2.7, "HSE06, relaxed": 2.2}}, "the barrier of the lowest hop found at charge 0 (the O–O bond passes to another pair of O), in eV": {"sites": 30, "mean": {"r²SCAN": 0.93, "HSE06": 1.31, "DD-PBE0": 1.38, "HISS": 1.64, "HSE06, relaxed": 1.31}, "standard_deviation": {"r²SCAN": 0.19, "HSE06": 0.19, "DD-PBE0": 0.2, "HISS": 0.24, "HSE06, relaxed": 0.19}, "least": {"r²SCAN": 0.52, "HSE06": 0.92, "DD-PBE0": 0.98, "HSE06, relaxed": 0.91}, "most": {"r²SCAN": 1.22, "HSE06": 1.66, "DD-PBE0": 1.74, "HISS": 2.06, "HSE06, relaxed": 1.65}, "note": "At 30 of them, in some method and with electrons at the conduction edge, the defect may sooner change its charge."}, "log10 of the rate per second of the lowest hop found at charge 0 (the O–O bond passes to another pair of O), at 100 °C": {"sites": 30, "mean": {"r²SCAN": 0.7, "HSE06": -4.7, "DD-PBE0": -5.6, "HISS": -9.2, "HSE06, relaxed": -4.7}, "standard_deviation": {"r²SCAN": 2.6, "HSE06": 2.5, "DD-PBE0": 2.6, "HISS": 2.8, "HSE06, relaxed": 2.5}}, "log10 of the rate per second of the lowest hop found at charge 0 (the O–O bond passes to another pair of O), at 250 °C": {"sites": 30, "mean": {"r²SCAN": 4.2, "HSE06": 0.4, "DD-PBE0": -0.3, "HISS": -2.9, "HSE06, relaxed": 0.3}, "standard_deviation": {"r²SCAN": 1.9, "HSE06": 1.8, "DD-PBE0": 1.8, "HISS": 2.0, "HSE06, relaxed": 1.8}}, "log10 of the rate per second of the lowest hop found at charge 0 (the O–O bond passes to another pair of O), at 400 °C": {"sites": 30, "mean": {"r²SCAN": 6.1, "HSE06": 3.2, "DD-PBE0": 2.7, "HISS": 0.6, "HSE06, relaxed": 3.1}, "standard_deviation": {"r²SCAN": 1.5, "HSE06": 1.4, "DD-PBE0": 1.5, "HISS": 1.6, "HSE06, relaxed": 1.4}}}